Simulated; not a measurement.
{"material": "Fm-3m Ir(100) on Fm-3m MgO(100)", "family": "metals on semiconductors and insulators", "design": {"substrate": "MgO", "film": "Ir", "fit": 1}, "method": "One abrupt interface between two stoichiometric slabs in vacuum, at 0 K, with the film strained to the substrate. Each crystal was relaxed beforehand in r²SCAN+rVV10 in VASP. The learned potential PET-MAD ranked its faces and endings, and with D3 chose the arrangement, and but for a ferromagnet set the film's thinning and inner displacements and each slab's far face, which DFT holds as they are. r²SCAN+rVV10 in our DFT code (PAW, 480 eV, dipole correction) relaxed up to 6 Å on each side of the interface, and the same atoms of each slab alone, for up to three pairs of endings. The values are those of the pair with the highest work of separation less what its two cuts cost in the potential. Band edges are those of the unstrained bulk crystals in HSE06, plus any spin–orbit shift from r²SCAN in VASP, lined up by the atoms' potentials in each slab's middle, and followed to the interface along any field there.", "check_against_measurements": {"summary": "The barriers were compared with published measurements on 249 pairs, whatever face was measured and with a pair's two barriers related by its measured gap, and were 0.45 eV off for electrons and 0.53 for holes (root mean square), with the largest misses on wide gaps. Their differences between two substrates under one metal beat predicting none, though for electrons only narrowly without the gaps of over 5 eV, but those between two metals on one substrate didn't: they were 0.44 eV off against 0.38, though 70% of those measured at 0.2 eV or more had the right sign. The works were compared with those of 62 pairs, mostly from liquid drops on ceramics or glass and then raised by 28% (the median by which the solid metals' calculated surface energies exceed their liquids' measured surface tensions), and were 0.76 J/m² too high on average, most of all on nitrides, SiC and diamond, and their differences were worse than predicting none (1.04 against 0.54 J/m²). The dipole is unchecked. Where two metals' barriers were calculated to differ by 0.65 eV or more, the measured difference was typically a third of that, so a ranking of metals is the calculation's, and may not hold in real contacts. The 25 electron barriers that were calculated at 0.6 eV or less, with 1.5 eV or more for holes, were 0.5 eV too low on average. About a fifth of the library was added after this comparison: most of its magnets, ordered alloys and semimetals, every crystal of over 24 atoms, and those with Pr, Nd or a noble gas. Eleven electron barriers with those metals, seven of them Cr's, were then 0.77 eV off, or 0.43 without Cr on BN, which was 2.2 eV too low. Three more were stopped unfinished.", "properties": {"electron barrier": {"bar": "missed, with an error in a change of substrate of 0.63 eV, against a bar of 0.40 and 1.31 for predicting no change", "least_change_taken_as_resolved": "0.65 eV"}, "hole barrier": {"bar": "missed, with an error in a change of substrate of 0.80 eV, against a bar of 0.40 and 1.71 for predicting no change", "least_change_taken_as_resolved": "0.8 eV"}}, "failed": {"a barrier's change between two metals on one substrate": "an error of 0.44 eV, against a bar of 0.40 and 0.38 for predicting no change", "work of separation": "an error in a change of 1.04 J/m², against a bar of 0.45 and 0.54 for predicting no change"}}, "known_limit": "Against measurements of liquid metals on crystals with a gap, this method's works of separation did worse than predicting no change. They are those of ideal, clean faces, and can be many times the measured ones, above all on diamond, SiC and nitrides. Our DFT code often warns that a k-mesh, which is shifted off Γ, lacks the crystal's symmetry. For 107 bulk crystals with that warning, the HSE06 gaps were within 0.1 eV of VASP's. Its effect on the slabs is untested.", "warnings": ["Nothing tests whether the two crystals would react, or whether this interface could be grown. Other faces, endings or oxygen contents can give very different values."], "substrate": {"formula": "MgO", "space_group": "Fm-3m", "lattice_lengths_A": [4.185, 4.185, 4.185], "face": "(100)", "cells_in_the_ending": 1, "outer_planes_before_relaxing": "MgO, MgO at 2.1 Å", "hse06_gap_eV": 6.69, "spin_orbit_coupling_included": false, "bare_ionisation_energy_eV": 6.3, "bare_electron_affinity_eV": -0.39}, "film": {"formula": "Ir", "space_group": "Fm-3m", "lattice_lengths_A": [3.833, 3.833, 3.833], "face": "(100)", "cells_in_the_ending": 1, "outer_planes_before_relaxing": "Ir, Ir at 1.9 Å", "bare_work_function_eV": 5.75}, "fit": "5 cells of Ir(100) on 4 of MgO(100), with [031] along [011], in 35.0 Å² and 107 atoms; the film is strained by −2.3% and −2.3% in the plane and +1.8% along its normal", "values": {"electron_barrier_eV": 3.97, "hole_barrier_eV": 2.72, "work_of_separation_J_per_m2": 1.09, "shortest_distance_across_A": 2.23, "interface_dipole_eV": 2.18}, "standard_errors": {}, "definitions": {"electron_barrier_eV": "The substrate's conduction edge less the Fermi level.", "hole_barrier_eV": "The Fermi level less the substrate's valence edge.", "work_of_separation_J_per_m2": "The energy to part the interface into two relaxed slabs, with the film still strained.", "shortest_distance_across_A": "The shortest distance between an atom of the substrate and one of the film.", "interface_dipole_eV": "How far joining raises the film's levels against the substrate's, from where a common vacuum level puts them."}, "search": ["the learned potential PET-MAD, with D3's dispersion, relaxed 32 placings, and has a work of separation of 1.20 J/m² for this one", "MgO ends, before relaxing and in one cell of its face, in MgO, MgO at 2.1 Å"], "other_endings": [], "bonding": "shortest distance across 2.23 Å (Ir–O, the film's atom first); contacts within 1.17 times their covalent radii and 0.7 Å of both atoms' shortest: Ir–O 2.9 per nm² at 2.23 Å, Ir–Mg 11.4 per nm² at 2.87–2.88 Å", "structure": {"cell_A": [[5.918, 0.0, 0.0], [0.0, 5.918, 0.0], [0.0, 0.0, 44.8]], "symbols": "Mg O Mg O Mg O Mg O Mg O Mg O Mg O Mg O Mg O Mg O Mg O Mg O Mg O Mg O Mg O Mg O Mg O Mg O Mg O Mg O Mg O Mg O Mg O Mg O Mg O Mg O Mg O Mg O Mg O Mg O Mg O Mg O Mg O Mg O Mg O Mg O Ir Ir Ir Ir Ir Ir Ir Ir Ir Ir Ir Ir Ir Ir Ir Ir Ir Ir Ir Ir Ir Ir Ir Ir Ir Ir Ir Ir Ir Ir Ir Ir Ir Ir Ir", "substrate_atoms": 72, "positions_from_the_learned_potential_A": [[5.92, 5.92, 6.86], [1.48, 1.48, 6.84], [1.48, 1.48, 8.95], [5.92, 5.92, 8.96], [2.96, 2.96, 11.04], [1.48, 1.48, 11.06], [1.48, 1.48, 13.14], [0.0, 2.96, 13.14], [0.0, 0.0, 15.23], [1.48, 1.48, 15.23], [1.48, 1.48, 17.32], [2.96, 0.0, 17.32], [0.0, 0.0, 19.44], [1.48, 1.48, 19.39], [1.48, 1.48, 21.51], [0.02, 0.01, 21.5], [5.92, 5.87, 23.68], [1.48, 1.48, 23.79], [5.92, 2.96, 6.86], [1.48, 4.44, 6.84], [1.48, 4.44, 8.95], [5.92, 2.96, 8.96], [2.96, 5.92, 11.04], [1.48, 4.44, 11.06], [1.48, 4.44, 13.14], [0.0, 5.92, 13.14], [0.0, 2.96, 15.23], [1.48, 4.44, 15.23], [1.48, 4.44, 17.32], [2.96, 2.96, 17.32], [0.0, 2.96, 19.44], [1.48, 4.44, 19.39], [1.48, 4.44, 21.53], [0.02, 2.94, 21.49], [5.88, 2.97, 23.68], [1.48, 4.44, 23.54], [2.96, 5.92, 6.86], [4.44, 1.48, 6.84], [4.44, 1.48, 8.95], [2.96, 5.92, 8.96], [5.92, 2.96, 11.04], [4.44, 1.48, 11.06], [4.44, 1.48, 13.14], [2.96, 2.96, 13.14], [2.96, 0.0, 15.23], [4.44, 1.48, 15.23], [4.44, 1.48, 17.32], [5.92, 0.0, 17.32], [2.96, 0.0, 19.44], [4.44, 1.48, 19.39], [4.44, 1.48, 21.53], [2.95, 0.02, 21.49], [3.01, 5.91, 23.68], [4.44, 1.48, 23.54], [2.96, 2.96, 6.86], [4.44, 4.44, 6.84], [4.44, 4.44, 8.95], [2.96, 2.96, 8.96], [5.92, 5.92, 11.04], [4.44, 4.44, 11.06], [4.44, 4.44, 13.14], [2.96, 5.92, 13.14], [2.96, 2.96, 15.23], [4.44, 4.44, 15.23], [4.44, 4.44, 17.32], [5.92, 2.96, 17.32], [2.96, 2.96, 19.44], [4.44, 4.44, 19.4], [4.44, 4.44, 21.52], [2.94, 2.94, 21.49], [2.97, 3.0, 23.68], [4.44, 4.44, 23.51], [3.87, 2.67, 37.96], [3.27, 0.89, 36.08], [3.86, 2.67, 34.13], [3.27, 0.9, 32.17], [3.87, 2.67, 30.21], [3.24, 0.9, 28.25], [3.87, 2.68, 26.41], [5.05, 0.3, 37.96], [4.46, 4.44, 36.08], [5.04, 0.3, 34.13], [4.45, 4.45, 32.17], [5.04, 0.31, 30.21], [4.45, 4.45, 28.27], [5.04, 0.29, 26.41], [1.5, 1.49, 37.96], [0.9, 5.63, 36.08], [1.49, 1.49, 34.13], [0.9, 5.63, 32.17], [1.49, 1.49, 30.23], [0.91, 5.66, 28.25], [1.5, 1.48, 26.07], [2.68, 5.04, 37.96], [2.09, 3.26, 36.08], [2.68, 5.04, 34.13], [2.08, 3.26, 32.17], [2.67, 5.03, 30.21], [2.08, 3.23, 28.25], [2.69, 5.03, 26.41], [0.32, 3.85, 37.96], [5.64, 2.08, 36.08], [0.31, 3.85, 34.13], [5.64, 2.08, 32.17], [0.31, 3.86, 30.21], [5.67, 2.07, 28.26], [0.3, 3.86, 26.41]], "relaxed_positions_A": [[5.92, 5.92, 6.86], [1.48, 1.48, 6.84], [1.48, 1.48, 8.95], [5.92, 5.92, 8.96], [2.96, 2.96, 11.04], [1.48, 1.48, 11.06], [1.48, 1.48, 13.14], [0.0, 2.96, 13.14], [0.0, 0.0, 15.23], [1.48, 1.48, 15.23], [1.48, 1.48, 17.32], [2.96, 0.0, 17.32], [0.0, 0.0, 19.43], [1.48, 1.48, 19.41], [1.48, 1.48, 21.48], [0.02, 0.02, 21.53], [5.91, 5.87, 23.68], [1.48, 1.48, 23.9], [5.92, 2.96, 6.86], [1.48, 4.44, 6.84], [1.48, 4.44, 8.95], [5.92, 2.96, 8.96], [2.96, 5.92, 11.04], [1.48, 4.44, 11.06], [1.48, 4.44, 13.14], [0.0, 5.92, 13.14], [0.0, 2.96, 15.23], [1.48, 4.44, 15.23], [1.48, 4.44, 17.32], [2.96, 2.96, 17.32], [0.0, 2.96, 19.43], [1.48, 4.44, 19.43], [1.48, 4.44, 21.54], [0.02, 2.94, 21.53], [5.87, 2.97, 23.68], [1.48, 4.44, 23.6], [2.96, 5.92, 6.86], [4.44, 1.48, 6.84], [4.44, 1.48, 8.95], [2.96, 5.92, 8.96], [5.92, 2.96, 11.04], [4.44, 1.48, 11.06], [4.44, 1.48, 13.14], [2.96, 2.96, 13.14], [2.96, 0.0, 15.23], [4.44, 1.48, 15.23], [4.44, 1.48, 17.32], [5.92, 0.0, 17.32], [2.96, 0.0, 19.43], [4.44, 1.48, 19.43], [4.44, 1.48, 21.54], [2.94, 0.02, 21.53], [3.01, 5.91, 23.68], [4.44, 1.48, 23.6], [2.96, 2.96, 6.86], [4.44, 4.44, 6.84], [4.44, 4.44, 8.95], [2.96, 2.96, 8.96], [5.92, 5.92, 11.04], [4.44, 4.44, 11.06], [4.44, 4.44, 13.14], [2.96, 5.92, 13.14], [2.96, 2.96, 15.23], [4.44, 4.44, 15.23], [4.44, 4.44, 17.32], [5.92, 2.96, 17.32], [2.96, 2.96, 19.43], [4.44, 4.44, 19.43], [4.44, 4.44, 21.52], [2.94, 2.94, 21.53], [2.97, 3.01, 23.68], [4.44, 4.44, 23.53], [3.86, 2.67, 37.95], [3.27, 0.89, 36.07], [3.86, 2.67, 34.12], [3.27, 0.89, 32.16], [3.86, 2.67, 30.2], [3.24, 0.89, 28.24], [3.86, 2.68, 26.4], [5.05, 0.3, 37.95], [4.45, 4.44, 36.07], [5.04, 0.3, 34.12], [4.45, 4.44, 32.16], [5.04, 0.3, 30.2], [4.45, 4.44, 28.24], [5.04, 0.29, 26.4], [1.5, 1.48, 37.95], [0.9, 5.63, 36.07], [1.49, 1.48, 34.12], [0.9, 5.63, 32.16], [1.49, 1.48, 30.21], [0.9, 5.65, 28.24], [1.49, 1.48, 26.13], [2.68, 5.03, 37.95], [2.09, 3.26, 36.07], [2.67, 5.03, 34.12], [2.08, 3.26, 32.16], [2.67, 5.03, 30.2], [2.08, 3.23, 28.24], [2.68, 5.03, 26.4], [0.31, 3.85, 37.95], [5.64, 2.07, 36.07], [0.31, 3.85, 34.12], [5.63, 2.08, 32.16], [0.31, 3.85, 30.2], [5.66, 2.08, 28.24], [0.3, 3.86, 26.4]], "largest_force_eV_per_A": 0.017}, "run_times": ["structure search with the learned potential PET-MAD and D3 (107 atoms): 123 s on 16 vCPUs (AMD EPYC).", "r²SCAN+rVV10 potentials and edges of a bulk crystal in our DFT code (2 atoms): 6 s on 16 vCPUs (Intel Xeon).", "HSE06 band edges of a bulk crystal in our DFT code (2 atoms): 4 s on 16 vCPUs (AMD EPYC).", "r²SCAN+rVV10 relaxation of a slab in our DFT code, 3 runs (35 to 107 atoms): 21 to 373 s each on 16 vCPUs (AMD EPYC).", "r²SCAN+rVV10 single point of a slab in our DFT code, 3 runs (35 to 107 atoms): 25 to 229 s each on 16 vCPUs (AMD EPYC, Intel Xeon)."]}